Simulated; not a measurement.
{"material": "amorphous Si₅₄Ta₃₉Mg₇ oxide", "family": "silicate, aluminate and oxynitride glasses", "design": {"Al": 0, "Mg": 7, "Sr": 0, "La": 0, "Y": 0, "Sc": 0, "Ta": 39, "Ti": 0, "nitrogen": 0}, "nominal_atomic_percent": {"Si": 17.28, "Ta": 12.48, "Mg": 2.24, "O": 68.0}, "method": "One small cell of this glass, which a learned potential quenched from the melt. r²SCAN in the DFT code relaxed the atoms without spin, in a cell whose volume the potential had set, and HSE06 was run on the result. A gap lies between a cell's highest filled and lowest empty levels at Γ, so tail and defect states count. The formation energy is from the elements' crystals and O₂ and N₂ molecules, with no correction. The quench is many orders of magnitude faster than any real melt's, and the glass has no hydrogen or pores, so a deposited film may be denser or lighter. This composition may crystallise or unmix when it is really melted.", "check_against_measurements": "None of these values has been checked against measurements.", "atoms_in_the_cell": {"Mg": 2, "O": 55, "Si": 14, "Ta": 10}, "shows_crystalline_order": false, "formation_energy_ev_per_atom": -2.935, "r2scan_gap_ev": 3.63, "hse06_gap_ev": 4.781, "relaxation": {"converged": true, "steps": 20, "energy_change_ev": -0.391, "largest_force_left_ev_per_angstrom": 0.037}, "structure_from_the_learned_potential": {"cubic_cell_side_angstrom": 10.764, "positions_angstrom": {"Mg": [[4.749, 0.725, 2.659], [10.5, 6.596, 3.211]], "O": [[10.18, 3.749, 8.38], [8.161, 6.868, 1.671], [10.44, 1.609, 9.991], [7.844, 9.591, 7.706], [1.318, 1.958, 1.248], [5.599, 6.435, 7.351], [5.9, 5.171, 4.298], [6.321, 0.953, 7.38], [3.058, 8.474, 7.272], [5.197, 8.725, 8.887], [9.674, 8.61, 0.371], [9.632, 2.855, 1.42], [10.179, 6.708, 9.133], [0.397, 0.205, 4.319], [2.333, 1.548, 5.677], [5.225, 3.299, 6.949], [1.342, 6.17, 4.546], [2.036, 3.699, 3.948], [6.047, 0.578, 1.317], [7.393, 2.621, 0.066], [5.741, 9.019, 6.366], [2.811, 0.921, 3.253], [1.545, 6.548, 7.079], [2.251, 4.573, 1.348], [5.168, 1.888, 9.85], [7.589, 7.308, 9.48], [7.832, 7.492, 6.193], [7.245, 0.262, 9.779], [8.721, 6.014, 4.158], [3.827, 0.086, 7.994], [3.611, 7.58, 4.353], [1.412, 5.183, 9.702], [1.354, 3.974, 6.405], [0.081, 6.167, 1.198], [3.843, 8.977, 1.651], [8.688, 4.891, 10.68], [2.894, 9.244, 9.872], [4.339, 2.69, 2.186], [7.506, 4.204, 2.16], [5.607, 9.867, 3.773], [10.088, 0.233, 1.464], [3.568, 5.147, 5.654], [0.55, 1.635, 7.505], [7.444, 4.875, 6.274], [1.33, 9.359, 1.16], [8.812, 1.389, 7.96], [5.414, 6.641, 2.082], [2.951, 2.624, 7.992], [2.463, 7.051, 0.522], [10.314, 8.771, 2.96], [2.519, 9.724, 5.051], [8.759, 9.903, 4.786], [6.703, 7.719, 3.866], [0.269, 8.501, 5.409], [9.876, 5.784, 6.545]], "Si": [[10.519, 9.447, 1.43], [6.445, 1.305, 10.758], [2.068, 4.814, 5.129], [8.321, 3.644, 0.863], [1.793, 2.43, 6.897], [8.487, 6.004, 5.808], [3.726, 9.304, 8.478], [10.138, 2.144, 8.494], [2.637, 8.646, 0.568], [7.597, 0.354, 8.204], [10.323, 9.583, 4.433], [2.025, 0.4, 4.567], [10.553, 1.658, 0.827], [1.501, 5.725, 0.471]], "Ta": [[5.457, 4.975, 6.147], [6.653, 7.986, 7.954], [9.029, 6.815, 10.686], [4.807, 8.143, 3.081], [4.693, 1.764, 8.066], [2.575, 2.945, 2.295], [2.12, 7.885, 5.713], [7.004, 9.135, 5.063], [7.033, 5.88, 2.891], [0.319, 5.476, 8.057]]}}, "structure_relaxed_by_dft": {"cubic_cell_side_angstrom": 10.764, "positions_angstrom": {"Mg": [[4.687, 0.731, 2.568], [9.981, 6.718, 2.828]], "O": [[10.164, 3.79, 8.344], [8.248, 6.745, 1.759], [10.379, 1.68, 9.978], [7.91, 9.587, 7.799], [1.274, 1.92, 1.245], [5.647, 6.487, 7.382], [5.994, 5.036, 4.385], [6.306, 0.905, 7.47], [3.106, 8.513, 7.207], [5.218, 8.785, 8.865], [9.59, 8.591, 0.374], [9.6, 2.898, 1.419], [10.109, 6.684, 9.109], [0.403, 0.196, 4.291], [2.32, 1.484, 5.69], [5.422, 3.358, 7.232], [1.588, 6.181, 4.673], [2.241, 3.715, 3.969], [6.127, 0.563, 1.392], [7.382, 2.608, 0.037], [5.823, 9.101, 6.358], [2.809, 0.972, 3.252], [1.578, 6.625, 7.156], [2.148, 4.558, 1.345], [5.156, 1.786, 9.933], [7.521, 7.31, 9.508], [7.833, 7.543, 6.17], [7.306, 0.252, 9.831], [8.663, 5.997, 4.18], [3.783, 0.105, 8.053], [3.725, 7.55, 4.383], [1.399, 5.239, 9.674], [1.398, 3.967, 6.396], [0.029, 6.197, 1.072], [3.787, 9.009, 1.652], [8.615, 4.902, 10.668], [2.879, 9.173, 9.835], [4.255, 2.627, 1.927], [7.398, 4.176, 2.119], [5.602, 9.858, 3.742], [10.005, 0.259, 1.403], [3.72, 5.025, 5.782], [0.557, 1.651, 7.524], [7.541, 4.921, 6.38], [1.273, 9.374, 1.094], [8.798, 1.419, 7.937], [5.378, 6.596, 2.111], [3.006, 2.623, 7.947], [2.465, 7.035, 0.578], [10.256, 8.812, 2.92], [2.531, 9.666, 4.919], [8.764, 9.877, 4.802], [6.629, 7.671, 3.865], [0.286, 8.497, 5.383], [9.935, 5.895, 6.531]], "Si": [[10.457, 9.481, 1.377], [6.493, 1.256, 0.047], [2.241, 4.781, 5.183], [8.271, 3.643, 0.849], [1.811, 2.417, 6.895], [8.531, 6.057, 5.826], [3.719, 9.312, 8.455], [10.117, 2.185, 8.467], [2.6, 8.633, 0.556], [7.628, 0.353, 8.252], [10.32, 9.588, 4.42], [2.032, 0.376, 4.538], [10.509, 1.693, 0.811], [1.483, 5.733, 0.448]], "Ta": [[5.597, 4.943, 6.301], [6.679, 8.043, 7.97], [8.988, 6.794, 10.641], [4.786, 8.156, 3.051], [4.723, 1.755, 8.156], [2.537, 2.934, 2.264], [2.115, 7.863, 5.692], [6.994, 9.119, 5.0], [6.951, 5.797, 2.941], [0.34, 5.495, 8.036]]}}, "run_times": ["a learned potential's quench at 7 K/ps in LAMMPS, 4 melts to a run, 4 runs (400 atoms): 3,526 to 3,594 s each on 4 vCPUs (AMD EPYC).", "a learned potential's quench of 6 small cells in LAMMPS (81 atoms): 170 s on 4 vCPUs (AMD EPYC).", "r²SCAN relaxation, 6 runs (79 to 81 atoms): 46 to 164 s each on 16 vCPUs (AMD EPYC, Intel Xeon).", "r²SCAN single point, 6 runs (79 to 81 atoms): 7 to 13 s each on 16 vCPUs (AMD EPYC).", "HSE06 single point, 6 runs (79 to 81 atoms): 20 to 25 s each on 16 vCPUs (AMD EPYC)."]}